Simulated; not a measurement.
{"film": "amorphous In–Ga–Zn oxide (In:Ga:Zn = 10:1:1)", "defect": "an added N₂ molecule", "series": "N₂ molecules in amorphous In–Ga–Zn oxide (In:Ga:Zn = 10:1:1), from site to site", "method": "Plane-wave PAW DFT in our DFT code, at the one k-point (¼, ¼, ¼) and at the film's own fixed lattice. r²SCAN found the structures, with the middle of a smooth cutoff at 330 eV in the searches and then at 540 eV. HSE06, DD-PBE0 and HISS are single points at those structures, at 510 eV. DD-PBE0 has 1/ε∞ = 0.25 of exact exchange, by the film's calculated ε∞, and HISS is a double range-separated hybrid. An even number of electrons was relaxed without spin, and then tested for a lower magnetic state in r²SCAN, but not in the hybrids. \"HSE06, relaxed\" is no single point, but has each structure converged again in HSE06. At each charge DFT relaxed starting structures about the site. Where a first round of those gave a form of the wanted sort, with an even number of electrons, a learned potential proposed more. The lowest form of that sort was taken, which needn't be the lowest in the cell. Where hops were searched, it then settled, step by step, into any lower minimum that it reaches with its charge kept, either over less than 0.2 eV or, if that minimum is no hop away, by a way no higher than its lowest hop. The film wasn't annealed about it. Only whole, neutral N₂ was searched. The first starts lay within about 3.5 Å of the chosen O, and were followed wherever they relaxed to. No dispersion correction was added, which would lower a molecule's energy in the film. Its turning and rattling are treated as harmonic vibrations, which is crude in a wide void. A formation energy counts from the free molecule at rest. The edges are from a 2×2×2 mesh through Γ. Electrons that spread over more than a quarter of the atoms are the band's, and give no value. Atoms' charges and spins, lengths and harmonic wavenumbers are r²SCAN's, the last with all but the defect's own atoms held. A free energy adds the ideal gases, those atoms' modes and an O₂'s spin states, less the chosen O's three modes for each O of the film that those atoms include or replace, and no other change in the film's vibrations or edges. To see whether the glass itself had relaxed, each of r²SCAN's forms was undone and relaxed, which can miss a gain. A form one hop away wasn't, and may include one. It's the end of a hop that was recorded, and others may end lower. In, Ga and Zn count as bonded to O, F or N within 2.65, 2.35 and 2.5 Å, and to Cl within 0.35 more. Two anions are bonded within 2.1 Å, or 2.3 with Cl. A metal's count of O leaves out an added O₂. Its bond to O is broken or made if it passes that length by 0.15 Å on both sides. Coordinates are in Å from the middle of the defect's anions, or from the O that has most of a lone hole, as are a form's distances to the chosen site and to other forms. The film's change leaves out any atom that is added or taken out, with its bonds.", "film's_making": "The film is modelled by 7 cubic, periodic and stoichiometric cells of 177 atoms, with no surface and no hydrogen of their own. A learned potential cooled each from a melt, at 30 K/ps from 1,900 to 700 K, at no pressure. Most compositions were cooled more slowly, but those like this one then tend to crystallise. 1 more of this film's cells was dropped for beginning to crystallise. r²SCAN relaxed the cells to zero pressure, though a cube keeps a shear stress of about 1 GPa, and aged them: it put a vacancy (neutral, and +2) or a proton at each O, or a hydride beside each metal atom, relaxed, undid that and relaxed again, and kept any form that was over 0.04 eV lower with no O–O or metal–metal bond. A wider search can still find lower ones. A sputtered or ALD film isn't made so, and its structure may differ.", "known_errors": "At 30 sites of ten such defects in three compositions, r²SCAN's search was repeated with up to twice the starts and other random shakes. Of their 55 forms, 51 kept their energy within 0.05 eV. The other four differed by 0.3 to 0.5 eV (20 to 35% of r²SCAN's mean gap), two each way, so a search can miss a lower form. In cells four times as large, relaxed again in r²SCAN at the lower cutoff and with no new search, 55 formation energies moved by 0.13 eV, and 39 levels by 0.12 (root mean squares; both about 9% of that gap). Those of charged added O, of two holes and of two trapped electrons moved by up to 0.5. At the same structures, 16 r²SCAN levels differed in VASP by 0.04 eV, and 47 formation energies by 0.08 (root mean squares; 3 and 6% of that gap).", "lab_check": "No energy or level of this defect in an amorphous film was compared with a measurement, so those and their trends with composition are unchecked.", "cell": {"atoms": "In60 Ga6 Zn6 O105", "side_Å": 13.31, "film's_density_g/cm³": 6.57}, "site": "cell 2, site 129, an O that was chosen beside its cell's widest void", "cell's_gap_eV": {"r²SCAN": 1.1, "HSE06": 2.11, "DD-PBE0": 2.8, "HISS": 3.0, "HSE06, relaxed": 2.17}, "charges": [{"charge": "0", "starting_structures": "27", "it_is": "an N₂ molecule", "bonds": ["N–N at 1.094 Å"], "its_anions": [{"atom": "N", "its_metals_(and_how_many_O_each_has)": "In at 2.61 Å (5 O)", "Bader_charge_e": -0.12}, {"atom": "N", "its_metals_(and_how_many_O_each_has)": "none", "Bader_charge_e": 0.02}], "from_the_chosen_site_Å": 2.62, "film's_change": {"furthest_move": "Zn by 0.35 Å", "bonds_broken": "1 Zn–O"}, "atoms_within_3.5_Å_xyz": "N -0.38 -0.31 -0.25; N 0.38 0.31 0.25; O -0.87 2.45 -0.06; O 2.29 -0.56 -1.08; O 0.33 -2.24 1.39; O -1.47 0.38 2.22; In -1.69 -1.55 1.64; Ga -1.19 1.98 -1.81; O -1.55 0.30 -2.48; In 2.47 -1.61 0.84; O 2.16 2.49 -0.07; O -2.02 -2.69 -0.10; In -2.10 -1.69 -2.02; O 0.52 2.07 -2.63; In 2.57 1.36 -1.80; O 2.41 -0.13 2.42; In -2.24 2.17 1.44", "its_own_atoms'_wavenumbers_cm⁻¹": [2377, 310, 256, 229, 156, 101], "formation_energy_eV": {"r²SCAN": 1.47, "HSE06": 1.84, "DD-PBE0": 1.82, "HISS": 1.7, "HSE06, relaxed": 1.82}, "to_add_for_a_free_energy_eV": {"against": "1 bar of N₂", "100 °C": 0.61}}], "note_on_the_runs": "A run of rough relaxations has up to four, with the time of all and the steps of the longest.", "run_times": ["rough r²SCAN relaxations of a search, in our DFT code, 8 runs (177 to 179 atoms): 208 to 804 s each on 4 vCPUs (AMD EPYC, Intel Xeon).", "relaxations with a learned potential, and not DFT (179 atoms): 10 s on one shared H100.", "r²SCAN relaxation and single point, in our DFT code, 2 runs (177 to 179 atoms): 276 to 323 s each on 8 vCPUs (AMD EPYC, Intel Xeon).", "single points in HSE06, DD-PBE0, HISS, with the search for lower states, in our DFT code (179 atoms): 73 s on one H100.", "HSE06 relaxation and single point, in our DFT code (179 atoms): 39 s on one H100.", "r²SCAN force constants by finite differences, in our DFT code, 2 runs (177 to 179 atoms): 209 to 476 s each on 8 vCPUs (AMD EPYC).", "the molecule N₂ in each method, with its modes, in our DFT code (2 atoms): 176 s on 8 vCPUs (AMD EPYC 9755).", "rough r²SCAN relaxations of a search, in our DFT code (177 atoms): 32 s on 8 vCPUs (AMD EPYC).", "single points in HSE06, DD-PBE0, HISS, with the search for lower states, in our DFT code (177 atoms): 40 s on one H200.", "HSE06 relaxation and single point, in our DFT code (177 atoms): 27 s on one H200.", "single points in r²SCAN, HSE06, DD-PBE0, HISS, with the search for lower states, in our DFT code (177 atoms): 156 s on one H200.", "single points in HSE06, with the search for lower states, in our DFT code (177 atoms): 43 s on one H200."]}